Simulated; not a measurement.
{"reaction": "Ir(acac)(CO)2 + CH3OH → Ir(CH3O)(CO)2 + Hacac", "what": "Protolysis in the gas: the CH3O of CH3OH takes the place of acac on Ir, and that leaves with its H.", "abbreviations": {"Hacac": "acetylacetone (enol), C5H8O2", "acac": "acetylacetonate, C5H7O2"}, "about": "One reaction of two uncharged molecules in the gas. The first is a precursor for atomic layer or chemical vapour deposition, a fragment of one or the product of its earlier exchanges, and the other a co-reactant, etchant, by-product or radical that it may meet. Such reactions run where doses overlap, and are only analogues of those on a surface. The reaction was listed by rule, so the same pair may react faster in another way, and its molecules may never have been made. Each is taken as a monomer, though some, such as BH3 and many of Al's, dimerise. Formulas show which atoms are joined, and no multiple bonds.", "method": {"program": "PySCF 2.15.1, in Gaussian basis sets with density fitting. Elements beyond Kr have scalar-relativistic core potentials, and lighter ones no relativity.", "search": "The learned potential OrbMol-v2 searched each molecule's shapes, conformers and spins. It sought the path from random guesses with the bonds half made, and by drawing the free molecules together, and followed each saddle down on both sides. Isomers of one complex are taken to interconvert freely.", "structures": "The lowest few forms of each molecule and the lowest path's saddles were relaxed in ωB97X-D3(BJ), in def2-TZVP with def2-SVP on C and H. So were that path's intermediates, and the reactants' complex and the deepest one where the potential binds them by over 34 kJ/mol, in one whole spin. That functional also gave the harmonic vibrations (by finite differences), the dipoles, the Mayer bond orders and the Hirshfeld charges, whose free atoms are spherical, spin-restricted Hartree–Fock ones.", "energies": "Single points on those structures in def2-TZVPD, with no counterpoise correction. ωB97M-V is the main method, and each molecule has the spin that is lowest in it. Open shells are unrestricted, and so is a singlet saddle, pair's complex or molecule with a partly filled d shell, where ωB97X-D3(BJ) finds that lower. Those states were tested for stability only in that functional, from which the others start. The d⁰ molecules of Cr, Ru and Os were tested too, unless a doubt says otherwise, but are taken as open shells only where all four functionals prefer that by 8 kJ/mol or more, since exact exchange favours it. Other singlet molecules are restricted and untested. r²SCAN has no exact exchange, and usually puts barriers too low. Spin–orbit coupling is left out, but for the levels of free O, OH and halogen atoms, which are from separate first-order PBE0 runs in our DFT code.", "thermal_terms": "Ideal gases at 1 bar, of rigid rotors with unscaled harmonic vibrations, each in one conformer. The entropy of modes under about 100 cm⁻¹ is damped by Grimme's formula. All the methods share these terms.", "rates": "Transition-state theory from the free reactants over each saddle, with Eckart's tunnelling. That is in series with their meeting, as hard spheres 5 Å across, and with the products' parting, by detailed balance with such a meeting (or for a single product, with its falling apart at kT/h). They're forward rates, in the limit of high pressure, with any complex in a steady state. An error of 10 kJ/mol changes one eightfold at 300 °C. The shared entropies' error can be tenfold too, and isn't in the spread.", "starts": "The second search also started from like pairs' saddles."}, "known_errors": ["Against measurements on small molecules, ωB97M-V missed three of our five marks. Its reaction enthalpies are off by 7 kJ/mol on average (8%) in 27 cases with no transition metal, which passed, and by 20 (24%) in 14 with one, which missed. Its 16 rates of abstraction are off threefold on average, which passed. Its 12 other rates are off twentyfold, and their changes between like cases by 106%, which missed. The worst are its only two of transition metals: Ti(NMe2)4 with NH3 is ten million times too slow, for no known reason, and Fe(CO)4 with H2, which changes spin, 20,000 times too fast. Its 20 activation energies are off by 7 kJ/mol (42%), which missed. In that order CCSD(T), which lacks that Ti case, is off by 6%, 16%, elevenfold, eightfold and 21%. Four more cases have no calculated rate. Nearly all the rates are of silanes and germanes, and none is of Mo, W, Ru, Rh or Ir, nor of an exchange between centres, a silylation, an addition to an oxo or a transfer of O.", "In 47 random cases with a rate, most of them small, a separate search from other random starts gave one over ten times higher in 1 (2%), by 300,000 times, and over ten times lower in 2.", "DFT refines only the potential's lowest saddle for a stage, unless that fails. "], "molecules": {"Ir(acac)(CO)2": {"spin": "singlet", "reacting_bonds": ["Ir–O 2.04 Å, order 0.47; summed over that group's 2 donor atoms, 0.94"], "charges_e": ["Ir +0.09"], "dipole_D": 4.24, "symmetry_number": 2}, "CH3OH": {"spin": "singlet", "reacting_bonds": ["H–O 0.96 Å, order 0.98"], "dipole_D": 1.78, "symmetry_number": 1}, "Ir(CH3O)(CO)2": {"spin": "singlet", "reacting_bonds": ["Ir–O 1.88 Å, order 0.92"], "charges_e": ["Ir +0.15"], "dipole_D": 1.56, "symmetry_number": 1}, "Hacac": {"spin": "singlet", "reacting_bonds": ["H–O 1.01 Å, order 0.86"], "dipole_D": 3.23, "symmetry_number": 1}}, "reaction_enthalpy_at_298_K_kJ_mol": {"ωB97M-V": 148.5, "PW6B95-D3(BJ)": 141.2, "PBE0-D3(BJ)": 136.5, "r²SCAN-D4": 131.8, "range": "16.7 kJ/mol, 12% of their mean size", "signs": "agree"}, "of_which_zero_point_kJ_mol": -1.3, "reaction_entropy_at_298_K_J_mol_K": 39.6, "ωB97M-V_reaction_free_energy_at_1_bar_kJ_mol": {"100 °C": 133.7, "200 °C": 129.8, "300 °C": 125.9, "400 °C": 122.1}, "paths": [{"whole_spin": "singlet", "tries": 154, "path": "The lowest that one search found. A lower one may exist.", "another_search": "Those tries were in two searches, and the other's path is 0.2 powers of ten slower at 300 °C in ωB97M-V.", "stages": [{"no_barrier": "On the potential the free products can fall together into the reactants' complex with no barrier. ωB97X-D3(BJ) single points at 21 places on that approach, from +9 to -138 kJ/mol over those molecules in their lowest spins, show none over 4 kJ/mol, though one between two of them wouldn't show, and that functional and basis tend to bind more than ωB97M-V does."}], "lowest_complexes_found": [{"what": "the reactants' complex", "enthalpy_over_the_free_reactants_at_298_K_kJ_mol": {"ωB97M-V": 18.5, "PW6B95-D3(BJ)": 24.6, "PBE0-D3(BJ)": 17.9, "r²SCAN-D4": 13.7, "range": "10.9 kJ/mol, 58% of their mean size", "signs": "agree"}, "entropy_at_298_K_J_mol_K": -147.7, "parting": ["Ir–O 2.02 Å, order 0.46", "H–O 1.03 Å, order 0.80"], "forming": ["Ir–O 2.09 Å, order 0.39", "H–O 1.51 Å, order 0.22"], "charge_on_the_first_reactants_atoms_e": -0.13}]}], "rates": {"no_saddle": "The methods enter only by the reaction's free energy, so their agreement says nothing of the rate's error.", "°C": [100, 200, 300, 400], "log10_rate_constant_cm3_per_molecule_and_s": {"ωB97M-V": [-28.3, -23.9, -21.0, -18.9], "PW6B95-D3(BJ)": [-27.3, -23.1, -20.3, -18.4], "PBE0-D3(BJ)": [-26.6, -22.5, -19.9, -18.0], "r²SCAN-D4": [-26.0, -22.0, -19.4, -17.6], "range": [2.3, 1.9, 1.6, 1.3]}, "ωB97M-V_log10_chance_per_collision": [-18.9, -14.5, -11.7, -9.7], "ωB97M-V_limited_at_300_°C_by": "the products' parting, so this is only a ceiling, and the need to line up can make the real rate far lower"}, "run_times": ["search over shapes, conformers and spins, with the learned potential OrbMol-v2, 4 runs (6 to 19 atoms): 12 to 107 s each on 4 vCPUs (AMD EPYC, Intel Xeon).", "ωB97X-D3(BJ) relaxations and vibrations, and single points in four functionals, in PySCF (19 atoms): 1,615 s on 16 vCPUs (AMD EPYC).", "ωB97X-D3(BJ) relaxations and vibrations, and single points in four functionals, in PySCF (6 atoms): 31 s on 4 vCPUs (AMD EPYC).", "ωB97X-D3(BJ) relaxations and vibrations, and single points in four functionals, in PySCF, 2 runs (10 to 15 atoms): 399 to 607 s each on 8 vCPUs (AMD EPYC).", "search for a reaction's path, with the learned potential OrbMol-v2, 2 runs (25 atoms): 703 to 1,296 s each on 16 vCPUs (AMD EPYC).", "ωB97X-D3(BJ) saddle search and vibrations, and single points in four functionals, in PySCF (25 atoms): 2,335 s on 16 vCPUs (Intel Xeon).", "ωB97X-D3(BJ) relaxation of a complex, its vibrations, and single points in four functionals, in PySCF, 2 runs (25 atoms): 4,084 to 4,379 s each on 16 vCPUs (AMD EPYC, Intel Xeon).", "ωB97X-D3(BJ) single points along a path, in PySCF (25 atoms): 1,450 s on 16 vCPUs (AMD EPYC)."]}